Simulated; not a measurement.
{"formula": "VMoP2", "space_group": "Pmc2_1", "property": "orbital make-up of the electronic states", "method": {"name": "r²SCAN, with Löwdin's projections of the states", "program": "our DFT code", "known_error": "In our tests on 61 crystals, our DFT code and VASP agreed within 0.05 eV on a centre and 1 point on a share nine times in ten, but another choice of orbitals often changes a share by 10 to 60% of itself, and typically moves a centre by 0.1 eV, or by 0.3 for an early metal's d and 0.7 for a metal's p."}, "notes": ["Our DFT code projects the states on free atoms' orbitals, made orthogonal by Löwdin's method, and our own script averages over energy, so counts and shares are approximate.", "A shell's centre is the mean energy of the middle 80% of its filled states, over all its element's atoms, and its marks are the means around their 10% and 90% points. Its count includes its share of the bonds, so a formally empty shell has one too.", "Energies are from the Fermi level, and states are counted down to −17 eV. A shell may have gaps between its marks, so its centre is a mean and needn't be a level. Weight in a distant band can pull a mark far out, and the centre too.", "Densities of states are of both spins, and are converged to about 5%, except beside narrow peaks and in dips. Those at the Fermi level are averaged over about 0.1 eV, so beside a steep edge they take in its tail.", "The rest of the states lies in shells that aren't named, such as most elements' outer s, or in no orbital, as between the atoms. Most metals' empty p shells aren't projected on, so their neighbours' counts and shares take in part of that weight."], "caution": "The crystal's structure or ground state is in some doubt; see the notes after the results.", "structure": {"cell": {"a": 3.229, "b": 6.188, "c": 5.622}, "sites": [["V", "2a", 0, 0.0584, 0], ["Mo", "2b", 0.5, 0.4384, 0.0164], ["P", "2a", 0, 0.3111, 0.3163], ["P", "2b", 0.5, 0.1774, 0.6985]], "relaxed_in": "r²SCAN", "starting_structure": "a guess, made by putting other elements into another crystal's structure, and relaxing or resizing it with learned potentials"}, "values": {"filled_shells": {"V 3d": {"electrons_per_atom": 4.0, "centre_eV": -2.32, "lower_mark_eV": -6.0, "upper_mark_eV": -0.5}, "Mo 4d": {"electrons_per_atom": 5.4, "centre_eV": -3.11, "lower_mark_eV": -7.6, "upper_mark_eV": -0.7}, "P 3p": {"electrons_per_atom": 3.5, "centre_eV": -4.37, "lower_mark_eV": -6.9, "upper_mark_eV": -2.1}}, "states_at_the_fermi_level_per_eV_per_atom": 0.46, "mean_states_per_eV_per_atom_in_ranges_from_the_fermi_level": {"−1.5 to 0 eV": 0.54, "−0.3 to 0 eV": 0.45, "0 to 0.3 eV": 0.53, "0 to 1.5 eV": 0.7}, "shares_at_the_fermi_level_percent": {"V 3d": 43, "Mo 4d": 42, "P 3p": 9, "the rest": 6}, "states_at_the_fermi_level_per_eV_per_atom_of_its_element": {"V 3d": 0.79, "Mo 4d": 0.76, "P 3p": 0.086}}, "ground_state": {"method": "r²SCAN", "program": "our DFT code", "energy_above_hull_meV_per_atom": 59, "magnetic_order": "antiferromagnetic"}, "notes_on_the_results": {"notes": ["Within 1.5 eV of the Fermi level the density of states, per eV and atom and averaged over about 0.1 eV, is highest (0.98) at +1.00 eV. Within 1.5 eV of the Fermi level it is lowest (0.34) at −0.60 eV.", "The remaining notes are on the crystal's structure and ground state.", "The crystal lies 59 meV per atom above another structure of this formula, one from our own calculations in space group P6_3/mmc.", "Only some starts reach its moments, and DFT often gives such a metal moments that the real one lacks, so this one's may not be real."]}, "run_times": {"this_property": ["Our DFT code, r²SCAN single point with density of states (16 atoms, 252 k-points, 1,320-point k-mesh for the density of states, spin-polarised): 64 s on 16 vCPUs (AMD EPYC)."]}}